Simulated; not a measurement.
{"reaction": "IrCl(CO)3 + CH4 → IrH(CH3)Cl(CO)3", "what": "Oxidative addition in the gas: the metal inserts into the C–H bond of CH4.", "about": "One reaction of two uncharged molecules in the gas. The first is a precursor for atomic layer or chemical vapour deposition, a fragment of one or the product of its earlier exchanges, and the other a co-reactant, etchant, by-product or radical that it may meet. Such reactions run where doses overlap, and are only analogues of those on a surface. The reaction was listed by rule, so the same pair may react faster in another way, and its molecules may never have been made. Each is taken as a monomer, though some, such as BH3 and many of Al's, dimerise. Formulas show which atoms are joined, and no multiple bonds.", "method": {"program": "PySCF 2.15.1, in Gaussian basis sets with density fitting. Elements beyond Kr have scalar-relativistic core potentials, and lighter ones no relativity.", "search": "The learned potential OrbMol-v2 searched each molecule's shapes, conformers and spins. It sought the path from random guesses with the bonds half made, and by drawing the free molecules together, and followed each saddle down on both sides. Isomers of one complex are taken to interconvert freely.", "structures": "The lowest few forms of each molecule and the lowest path's saddles were relaxed in ωB97X-D3(BJ), in def2-TZVP with def2-SVP on C and H. So were that path's intermediates, and the reactants' complex and the deepest one where the potential binds them by over 34 kJ/mol, in one whole spin. That functional also gave the harmonic vibrations (by finite differences), the dipoles, the Mayer bond orders and the Hirshfeld charges, whose free atoms are spherical, spin-restricted Hartree–Fock ones.", "energies": "Single points on those structures in def2-TZVPD, with no counterpoise correction. ωB97M-V is the main method, and each molecule has the spin that is lowest in it. Open shells are unrestricted, and so is a singlet saddle, pair's complex or molecule with a partly filled d shell, where ωB97X-D3(BJ) finds that lower. Those states were tested for stability only in that functional, from which the others start. The d⁰ molecules of Cr, Ru and Os were tested too, unless a doubt says otherwise, but are taken as open shells only where all four functionals prefer that by 8 kJ/mol or more, since exact exchange favours it. Other singlet molecules are restricted and untested. r²SCAN has no exact exchange, and usually puts barriers too low. Spin–orbit coupling is left out, but for the levels of free O, OH and halogen atoms, which are from separate first-order PBE0 runs in our DFT code.", "CCSD(T)": "On restricted Hartree–Fock orbitals with a frozen core, in def2-TZVPP, plus MP2's change on going to def2-QZVPP. It isn't extrapolated to a complete basis. Transition metals' outer s and p shells, and the d shells of Ga to Br and In to I, are correlated in these valence bases with no counterpoise correction, which overbinds their saddles and complexes (by up to 26 kJ/mol, or 39%, in a few tests in MP2).", "thermal_terms": "Ideal gases at 1 bar, of rigid rotors with unscaled harmonic vibrations, each in one conformer. The entropy of modes under about 100 cm⁻¹ is damped by Grimme's formula. All the methods share these terms.", "rates": "Transition-state theory from the free reactants over each saddle, with Eckart's tunnelling. That is in series with their meeting, as hard spheres 5 Å across, and with the products' parting, by detailed balance with such a meeting (or for a single product, with its falling apart at kT/h). They're forward rates, in the limit of high pressure, with any complex in a steady state. An error of 10 kJ/mol changes one eightfold at 300 °C. The shared entropies' error can be tenfold too, and isn't in the spread."}, "known_errors": ["Against measurements on small molecules, ωB97M-V missed three of our five marks. Its reaction enthalpies are off by 7 kJ/mol on average (8%) in 27 cases with no transition metal, which passed, and by 20 (24%) in 14 with one, which missed. Its 16 rates of abstraction are off threefold on average, which passed. Its 12 other rates are off twentyfold, and their changes between like cases by 106%, which missed. The worst are its only two of transition metals: Ti(NMe2)4 with NH3 is ten million times too slow, for no known reason, and Fe(CO)4 with H2, which changes spin, 20,000 times too fast. Its 20 activation energies are off by 7 kJ/mol (42%), which missed. In that order CCSD(T), which lacks that Ti case, is off by 6%, 16%, elevenfold, eightfold and 21%. Four more cases have no calculated rate. Nearly all the rates are of silanes and germanes, and none is of Mo, W, Ru, Rh or Ir, nor of an exchange between centres, a silylation, an addition to an oxo or a transfer of O.", "In 47 random cases with a rate, most of them small, a separate search from other random starts gave one over ten times higher in 1 (2%), by 300,000 times, and over ten times lower in 2.", "DFT refines only the potential's lowest saddle for a stage, unless that fails. "], "molecules": {"IrCl(CO)3": {"spin": "singlet", "charges_e": ["Ir -0.00"], "dipole_D": 2.78, "symmetry_number": 2}, "CH4": {"spin": "singlet", "reacting_bonds": ["C–H 1.10 Å, order 1.00"], "dipole_D": 0.0, "symmetry_number": 12}, "IrH(CH3)Cl(CO)3": {"spin": "singlet", "reacting_bonds": ["Ir–C 2.14 Å, order 0.81", "Ir–H 1.59 Å, order 0.80"], "charges_e": ["Ir +0.12"], "dipole_D": 4.06, "symmetry_number": 1}}, "the_parted_bond_in_the_product": "C–H 2.58 Å, order 0.03", "reaction_enthalpy_at_298_K_kJ_mol": {"ωB97M-V": 39.3, "PW6B95-D3(BJ)": 62.0, "PBE0-D3(BJ)": 48.1, "r²SCAN-D4": 48.4, "CCSD(T)": 42.1, "range": "22.7 kJ/mol, 47% of their mean size", "signs": "agree"}, "of_which_zero_point_kJ_mol": 4.0, "reaction_entropy_at_298_K_J_mol_K": -137.9, "ωB97M-V_reaction_free_energy_at_1_bar_kJ_mol": {"100 °C": 91.2, "200 °C": 105.4, "300 °C": 119.4, "400 °C": 133.3}, "paths": [{"whole_spin": "singlet", "tries": 192, "path": "The lowest found. A lower one may exist.", "stages": [{"saddle_between": "the reactants' complex and the product, by descents in DFT", "imaginary_mode_cm-1": "988i", "enthalpy_over_the_free_reactants_at_298_K_kJ_mol": {"ωB97M-V": 138.5, "PW6B95-D3(BJ)": 155.7, "PBE0-D3(BJ)": 138.1, "r²SCAN-D4": 136.8, "CCSD(T)": 141.1, "range": "18.9 kJ/mol, 13% of their mean size", "signs": "agree"}, "of_which_zero_point_kJ_mol": -2.7, "entropy_at_298_K_J_mol_K": -130.2, "parting": ["C–H 1.48 Å, order 0.45"], "forming": ["Ir–C 2.27 Å, order 0.50", "Ir–H 1.64 Å, order 0.51"], "charge_on_the_first_reactants_atoms_e": -0.04, "structure_Å": "Ir 0.00 0.00 0.00; C -0.21 -1.72 0.73; O -0.33 -2.78 1.14; C 1.49 0.62 1.22; O 2.33 1.02 1.87; C -1.75 0.63 0.58; O -2.77 1.03 0.89; Cl 0.21 2.12 -1.07; C 1.21 -0.80 -1.74; H 0.81 -1.01 -2.74; H 1.93 0.02 -1.85; H 1.70 -1.72 -1.38; H -0.24 -0.62 -1.51"}]}], "rates": {"°C": [100, 200, 300, 400], "log10_rate_constant_cm3_per_molecule_and_s": {"ωB97M-V": [-32.3, -28.2, -25.4, -23.4], "PW6B95-D3(BJ)": [-34.7, -30.1, -27.0, -24.8], "PBE0-D3(BJ)": [-32.3, -28.1, -25.4, -23.4], "r²SCAN-D4": [-32.1, -28.0, -25.3, -23.3], "CCSD(T)": [-32.7, -28.5, -25.7, -23.6], "range": [2.6, 2.1, 1.7, 1.5]}, "ωB97M-V_log10_chance_per_collision": [-23.1, -19.0, -16.3, -14.3], "ωB97M-V_limited_at_300_°C_by": "a saddle", "ωB97M-V_tunnelling_factor_at_the_highest_saddle": [2.0, 1.5, 1.3, 1.2]}, "doubts": ["A single product has to lose its energy in collisions, so at a reactor's low pressure the rate can be far lower, or the product may fall apart in another way."], "run_times": ["search over shapes, conformers and spins, with the learned potential OrbMol-v2, 3 runs (5 to 13 atoms): 9 to 51 s each on 4 vCPUs (AMD EPYC, Intel Xeon).", "ωB97X-D3(BJ) relaxations and vibrations, and single points in four functionals, in PySCF (8 atoms): 3,676 s on 16 vCPUs (Intel Xeon).", "ωB97X-D3(BJ) relaxations and vibrations, and single points in four functionals, in PySCF (5 atoms): 15 s on 4 vCPUs (AMD EPYC).", "ωB97X-D3(BJ) relaxations and vibrations, and single points in four functionals, in PySCF (13 atoms): 1,954 s on 8 vCPUs (AMD EPYC).", "search for a reaction's path, with the learned potential OrbMol-v2, 2 runs (13 atoms): 388 to 518 s each on 16 vCPUs (AMD EPYC).", "ωB97X-D3(BJ) saddle search and vibrations, and single points in four functionals, in PySCF (13 atoms): 2,135 s on 8 vCPUs (AMD EPYC).", "CCSD(T) in a triple-zeta basis, and MP2 in that and a quadruple-zeta one, in PySCF, 2 runs (13 atoms): 2,241 to 2,448 s each on 32 vCPUs (AMD EPYC).", "CCSD(T) in a triple-zeta basis, and MP2 in that and a quadruple-zeta one, in PySCF (8 atoms): 1,254 s on 16 vCPUs (AMD EPYC).", "CCSD(T) in a triple-zeta basis, and MP2 in that and a quadruple-zeta one, in PySCF (5 atoms): 7 s on 4 vCPUs (AMD EPYC)."]}